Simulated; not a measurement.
{"series": "On metals with an adatom, a metal atom takes 2 Cl and then 2 CO", "what_changes": "the surface", "about": "These values are gathered from the members' own records, and the series may have further members that aren't given here. A pair of members is compared in the methods that have both. The methods disagree on it if two put it in opposite orders, each by more than any stated margin, and it's otherwise too close to tell if one is within that margin. Signs are counted likewise. A percentage is null where the mean size is within the margin. Agreement between methods doesn't show that they're right.", "quantities": [{"quantity": "the energy to take up the last ligand, in eV", "methods_and_checks": ["A model of a step in thermal atomic layer etching. Materials and reagents are varied systematically, so this pair needn't be a known or workable etch. Each value is the energy of its equation's right side less the left, so a large positive one is a very unfavourable step. What isn't in square brackets is a gas. Each gas is the one written molecule, though some would condense or form dimers, as those of Al and Ga do strongly. Plane-wave PAW DFT, with no zero-point terms. Learned potentials proposed the structures, r²SCAN+rVV10 converged them, and any other method is a single point on those. RPBE has no dispersion term, so can put a state that dispersion binds, as it does a large adsorbed molecule, far too high. This sort of step hasn't been checked against measurements on surfaces."], "members": [{"member": "Co(0001) with an adatom", "note": "[Co with 2 Cl and 1 CO] + CO → [Co with 2 Cl and 2 CO]. No carbonyl was checked against measurements, and these methods may all bind CO far too strongly. The hybrids bind two CO to gaseous CoCl₂, NiCl₂ and CuCl 24 to 59% more weakly than r²SCAN+rVV10 does. By a learned potential, the surface with 2 Cl and 2 CO on its Co atom is metastable by about 1.2 eV.", "r²SCAN+rVV10": -1.43, "rev-vdW-DF2": -1.34}, {"member": "Fe(110) with an adatom", "note": "One of its states wasn't found as a sound minimum, though it may have one."}, {"member": "Ir(111) with an adatom", "note": "[Ir with 2 Cl and 1 CO] + CO → [Ir with 2 Cl and 2 CO]. No carbonyl was checked against measurements, and these methods may all bind CO far too strongly. The hybrids bind two CO to gaseous CoCl₂, NiCl₂ and CuCl 24 to 59% more weakly than r²SCAN+rVV10 does. By a learned potential, the surface with 2 Cl and 2 CO on its Ir atom is metastable by about 0.5 eV. Its own record lists a doubt.", "r²SCAN+rVV10": -1.91, "rev-vdW-DF2": -1.67}, {"member": "Ni(111) with an adatom", "note": "One of its states wasn't found as a sound minimum, though it may have one."}, {"member": "Rh(111) with an adatom", "note": "[Rh with 2 Cl and 1 CO] + CO → [Rh with 2 Cl and 2 CO]. No carbonyl was checked against measurements, and these methods may all bind CO far too strongly. The hybrids bind two CO to gaseous CoCl₂, NiCl₂ and CuCl 24 to 59% more weakly than r²SCAN+rVV10 does. By DFT, the surface with 2 Cl and 1 CO on its Rh atom is metastable by about 0.4 eV. Its own record lists a doubt.", "r²SCAN+rVV10": -2.49, "rev-vdW-DF2": -2.28, "RPBE": -1.69}, {"member": "Ru(0001) with an adatom", "note": "[Ru with 2 Cl and 1 CO] + CO → [Ru with 2 Cl and 2 CO]. No carbonyl was checked against measurements, and these methods may all bind CO far too strongly. The hybrids bind two CO to gaseous CoCl₂, NiCl₂ and CuCl 24 to 59% more weakly than r²SCAN+rVV10 does. With 2 Cl and 1 CO, a CO is bound side-on, by its O too. By a learned potential, the surface with 2 Cl and 1 CO on its Ru atom is metastable by about 0.6 eV. Its own record lists a doubt.", "r²SCAN+rVV10": -2.31, "rev-vdW-DF2": -2.22, "RPBE": -1.72}]}, {"quantity": "the energy for the atom to leave with its ligands, in eV", "methods_and_checks": ["A model of a step in thermal atomic layer etching. Materials and reagents are varied systematically, so this pair needn't be a known or workable etch. Each value is the energy of its equation's right side less the left, so a large positive one is a very unfavourable step. What isn't in square brackets is a gas. Each gas is the one written molecule, though some would condense or form dimers, as those of Al and Ga do strongly. Plane-wave PAW DFT, with no zero-point terms. Learned potentials proposed the structures, r²SCAN+rVV10 converged them, and any other method is a single point on those. RPBE has no dispersion term, so can put a state that dispersion binds, as it does a large adsorbed molecule, far too high. This sort of step hasn't been checked against measurements on surfaces."], "members": [{"member": "Co(0001) with an adatom", "note": "[Co with 2 Cl and 2 CO] → [flat surface] + CoCl₂(CO)₂. No carbonyl was checked against measurements, and these methods may all bind CO far too strongly. The hybrids bind two CO to gaseous CoCl₂, NiCl₂ and CuCl 24 to 59% more weakly than r²SCAN+rVV10 does. In r²SCAN+rVV10 another spin of CoCl₂(CO)₂ lies within 0.3 eV, which the other methods didn't calculate and may prefer. By a learned potential, the surface with 2 Cl and 2 CO on its Co atom is metastable by about 1.2 eV.", "r²SCAN+rVV10": 4.52, "rev-vdW-DF2": 3.82, "RPBE": 1.98}, {"member": "Fe(110) with an adatom", "note": "One of its states wasn't found as a sound minimum, though it may have one."}, {"member": "Ir(111) with an adatom", "note": "[Ir with 2 Cl and 2 CO] → [flat surface] + IrCl₂(CO)₂. No carbonyl was checked against measurements, and these methods may all bind CO far too strongly. The hybrids bind two CO to gaseous CoCl₂, NiCl₂ and CuCl 24 to 59% more weakly than r²SCAN+rVV10 does. By a learned potential, the surface with 2 Cl and 2 CO on its Ir atom is metastable by about 0.5 eV. Its own record lists a doubt.", "r²SCAN+rVV10": 4.58, "rev-vdW-DF2": 4.04, "RPBE": 1.98}, {"member": "Ni(111) with an adatom", "note": "One of its states wasn't found as a sound minimum, though it may have one."}, {"member": "Rh(111) with an adatom", "note": "[Rh with 2 Cl and 2 CO] → [flat surface] + RhCl₂(CO)₂. No carbonyl was checked against measurements, and these methods may all bind CO far too strongly. The hybrids bind two CO to gaseous CoCl₂, NiCl₂ and CuCl 24 to 59% more weakly than r²SCAN+rVV10 does. Its own record lists a doubt.", "r²SCAN+rVV10": 5.7, "rev-vdW-DF2": 5.04, "RPBE": 3.07}, {"member": "Ru(0001) with an adatom", "note": "[Ru with 2 Cl and 2 CO] → [flat surface] + RuCl₂(CO)₂. No carbonyl was checked against measurements, and these methods may all bind CO far too strongly. The hybrids bind two CO to gaseous CoCl₂, NiCl₂ and CuCl 24 to 59% more weakly than r²SCAN+rVV10 does. By a learned potential, the surface with 2 Cl and 2 CO on its Ru atom is metastable by about 0.4 eV. Its own record lists a doubt.", "r²SCAN+rVV10": 5.01, "rev-vdW-DF2": 4.55, "RPBE": 2.45}], "agreement": {"margin": 0.03, "all methods but RPBE": {"on_each_member's_sign": {"agree": 4, "disagree": 0}, "on_each_pair's_order": {"agree": 6, "disagree": 0}}, "all methods": {"on_each_member's_sign": {"agree": 4, "disagree": 0}, "on_each_pair's_order": {"agree": 5, "disagree": 0, "too_close_to_tell": 1}}, "rev-vdW-DF2 against r²SCAN+rVV10": {"on_each_member's_sign": {"agree": 4, "disagree": 0}, "on_each_pair's_order": {"agree": 6, "disagree": 0}, "mean_difference": -0.59, "mean_absolute_difference_as_percent_of_the_mean_size": 11.9, "mean_absolute_difference_in_changes_between_members_as_percent_of_their_mean_size": 21.2}, "RPBE against r²SCAN+rVV10": {"on_each_member's_sign": {"agree": 4, "disagree": 0}, "on_each_pair's_order": {"agree": 5, "disagree": 0, "too_close_to_tell": 1}, "mean_difference": -2.58, "mean_absolute_difference_as_percent_of_the_mean_size": 52.1, "mean_absolute_difference_in_changes_between_members_as_percent_of_their_mean_size": 7.8}}}, {"quantity": "the energy of the whole removal from this site, in eV", "methods_and_checks": ["A model of a step in thermal atomic layer etching. Materials and reagents are varied systematically, so this pair needn't be a known or workable etch. Each value is the energy of its equation's right side less the left, so a large positive one is a very unfavourable step. What isn't in square brackets is a gas. Each gas is the one written molecule, though some would condense or form dimers, as those of Al and Ga do strongly. Plane-wave PAW DFT, with no zero-point terms. Learned potentials proposed the structures, r²SCAN+rVV10 converged them, and any other method is a single point on those. RPBE has no dispersion term, so can put a state that dispersion binds, as it does a large adsorbed molecule, far too high. This sort of step hasn't been checked against measurements on surfaces."], "members": [{"member": "Co(0001) with an adatom", "note": "[surface] + 2 HCl + 2 CO → [flat surface] + CoCl₂(CO)₂ + H₂. No carbonyl was checked against measurements, and these methods may all bind CO far too strongly. The hybrids bind two CO to gaseous CoCl₂, NiCl₂ and CuCl 24 to 59% more weakly than r²SCAN+rVV10 does. In r²SCAN+rVV10 another spin of CoCl₂(CO)₂ lies within 0.3 eV, which the other methods didn't calculate and may prefer.", "r²SCAN+rVV10": -1.9, "rev-vdW-DF2": -1.91, "RPBE": -1.6}, {"member": "Fe(110) with an adatom", "note": "[surface] + 2 HCl + 2 CO → [flat surface] + FeCl₂(CO)₂ + H₂. No carbonyl was checked against measurements, and these methods may all bind CO far too strongly. The hybrids bind two CO to gaseous CoCl₂, NiCl₂ and CuCl 24 to 59% more weakly than r²SCAN+rVV10 does. Its own record lists a doubt.", "r²SCAN+rVV10": -1.83, "rev-vdW-DF2": -1.68, "RPBE": -1.58}, {"member": "Ir(111) with an adatom", "note": "[surface] + 2 HCl + 2 CO → [flat surface] + IrCl₂(CO)₂ + H₂. No carbonyl was checked against measurements, and these methods may all bind CO far too strongly. The hybrids bind two CO to gaseous CoCl₂, NiCl₂ and CuCl 24 to 59% more weakly than r²SCAN+rVV10 does. Its own record lists a doubt.", "r²SCAN+rVV10": -2.58, "rev-vdW-DF2": -2.37, "RPBE": -2.34}, {"member": "Ni(111) with an adatom", "note": "[surface] + 2 HCl + 2 CO → [flat surface] + NiCl₂(CO)₂ + H₂. No carbonyl was checked against measurements, and these methods may all bind CO far too strongly. The hybrids bind two CO to gaseous CoCl₂, NiCl₂ and CuCl 24 to 59% more weakly than r²SCAN+rVV10 does.", "r²SCAN+rVV10": -2.25, "rev-vdW-DF2": -2.01, "RPBE": -1.73}, {"member": "Rh(111) with an adatom", "note": "[surface] + 2 HCl + 2 CO → [flat surface] + RhCl₂(CO)₂ + H₂. No carbonyl was checked against measurements, and these methods may all bind CO far too strongly. The hybrids bind two CO to gaseous CoCl₂, NiCl₂ and CuCl 24 to 59% more weakly than r²SCAN+rVV10 does. Its own record lists a doubt.", "r²SCAN+rVV10": -2.09, "rev-vdW-DF2": -2.0, "RPBE": -1.78}, {"member": "Ru(0001) with an adatom", "note": "[surface] + 2 HCl + 2 CO → [flat surface] + RuCl₂(CO)₂ + H₂. No carbonyl was checked against measurements, and these methods may all bind CO far too strongly. The hybrids bind two CO to gaseous CoCl₂, NiCl₂ and CuCl 24 to 59% more weakly than r²SCAN+rVV10 does. Its own record lists a doubt.", "r²SCAN+rVV10": -2.56, "rev-vdW-DF2": -2.43, "RPBE": -2.46}], "agreement": {"margin": 0.03, "rev-vdW-DF2 against r²SCAN+rVV10": {"on_each_member's_sign": {"agree": 6, "disagree": 0}, "on_each_pair's_order": {"agree": 13, "disagree": 0, "too_close_to_tell": 2}, "mean_difference": 0.135, "mean_absolute_difference_as_percent_of_the_mean_size": 6.3, "mean_absolute_difference_in_changes_between_members_as_percent_of_their_mean_size": 27.7}, "RPBE against r²SCAN+rVV10": {"on_each_member's_sign": {"agree": 6, "disagree": 0}, "on_each_pair's_order": {"agree": 12, "disagree": 1, "too_close_to_tell": 2}, "mean_difference": 0.287, "mean_absolute_difference_as_percent_of_the_mean_size": 13.0, "mean_absolute_difference_in_changes_between_members_as_percent_of_their_mean_size": 40.1}}}, {"quantity": "the energy of the whole removal from the bulk crystal, in eV", "methods_and_checks": ["A model of a step in thermal atomic layer etching. Materials and reagents are varied systematically, so this pair needn't be a known or workable etch. Each value is the energy of its equation's right side less the left, so a large positive one is a very unfavourable step. What isn't in square brackets is a gas. Each gas is the one written molecule, though some would condense or form dimers, as those of Al and Ga do strongly. Plane-wave PAW DFT, with no zero-point terms. Learned potentials proposed the structures, r²SCAN+rVV10 converged them, and any other method is a single point on those. RPBE has no dispersion term, so can put a state that dispersion binds, as it does a large adsorbed molecule, far too high. This sort of step hasn't been checked against measurements on surfaces."], "members": [{"member": "Co(0001) with an adatom", "note": "[Co's share of the crystal] + 2 HCl + 2 CO → CoCl₂(CO)₂ + H₂. No carbonyl was checked against measurements, and these methods may all bind CO far too strongly. The hybrids bind two CO to gaseous CoCl₂, NiCl₂ and CuCl 24 to 59% more weakly than r²SCAN+rVV10 does. In r²SCAN+rVV10 another spin of CoCl₂(CO)₂ lies within 0.3 eV, which the other methods didn't calculate and may prefer. It doesn't depend on the face.", "r²SCAN+rVV10": -1.05, "rev-vdW-DF2": -0.84, "RPBE": -0.75}, {"member": "Fe(110) with an adatom", "note": "[Fe's share of the crystal] + 2 HCl + 2 CO → FeCl₂(CO)₂ + H₂. No carbonyl was checked against measurements, and these methods may all bind CO far too strongly. The hybrids bind two CO to gaseous CoCl₂, NiCl₂ and CuCl 24 to 59% more weakly than r²SCAN+rVV10 does. It doesn't depend on the face. Its own record lists a doubt.", "r²SCAN+rVV10": -1.25, "rev-vdW-DF2": -0.84, "RPBE": -0.9}, {"member": "Ir(111) with an adatom", "note": "[Ir's share of the crystal] + 2 HCl + 2 CO → IrCl₂(CO)₂ + H₂. No carbonyl was checked against measurements, and these methods may all bind CO far too strongly. The hybrids bind two CO to gaseous CoCl₂, NiCl₂ and CuCl 24 to 59% more weakly than r²SCAN+rVV10 does. It doesn't depend on the face. Its own record lists a doubt.", "r²SCAN+rVV10": -0.45, "rev-vdW-DF2": -0.38, "RPBE": -0.55}, {"member": "Ni(111) with an adatom", "note": "[Ni's share of the crystal] + 2 HCl + 2 CO → NiCl₂(CO)₂ + H₂. No carbonyl was checked against measurements, and these methods may all bind CO far too strongly. The hybrids bind two CO to gaseous CoCl₂, NiCl₂ and CuCl 24 to 59% more weakly than r²SCAN+rVV10 does. It doesn't depend on the face.", "r²SCAN+rVV10": -0.95, "RPBE": -0.73}, {"member": "Rh(111) with an adatom", "note": "[Rh's share of the crystal] + 2 HCl + 2 CO → RhCl₂(CO)₂ + H₂. No carbonyl was checked against measurements, and these methods may all bind CO far too strongly. The hybrids bind two CO to gaseous CoCl₂, NiCl₂ and CuCl 24 to 59% more weakly than r²SCAN+rVV10 does. It doesn't depend on the face. Its own record lists a doubt.", "r²SCAN+rVV10": -0.5, "rev-vdW-DF2": -0.38, "RPBE": -0.49}, {"member": "Ru(0001) with an adatom", "note": "[Ru's share of the crystal] + 2 HCl + 2 CO → RuCl₂(CO)₂ + H₂. No carbonyl was checked against measurements, and these methods may all bind CO far too strongly. The hybrids bind two CO to gaseous CoCl₂, NiCl₂ and CuCl 24 to 59% more weakly than r²SCAN+rVV10 does. It doesn't depend on the face. Its own record lists a doubt.", "r²SCAN+rVV10": -0.83, "rev-vdW-DF2": -0.69}]}]}